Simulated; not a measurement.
{"formula": "Lu4Zr3O12", "space_group": "P1", "property": "infrared spectrum", "method": {"name": "r²SCAN, from the harmonic vibrations at Γ and the Born charges", "program": "dft", "known_error": "In our tests of r²SCAN on 200 measured infrared and Raman lines of 41 crystals, half of the frequencies were within 1.6% and nine in ten within 7%, soft ones worst, but no intensity was compared with a measurement."}, "notes": ["By symmetry, the optical modes are 54A, seen in both Raman and infrared spectra.", "Only a few kinds of bond are examined in naming a mode's motion, so it may also stretch others.", "The lines are at their harmonic, transverse frequencies. Stability away from Γ wasn't calculated. Intensities are areas, averaged over directions and for a mole of the formula as it's written. A relative one has the largest as 100. Only the main shares of the kinetic energy are given.", "The remaining notes are on the crystal's structure and ground state.", "The gap in r²SCAN is typically 20 to 30% too narrow, by our tests."], "caution": "Some of these results are doubtful; see the notes after them.", "values": {"infrared_active_lines": 54, "strongest_line_cm-1": 369, "its_intensity_km_per_mol": 2186, "total_intensity_km_per_mol": 18831, "highest_polar_longitudinal_frequency_cm-1": 725, "lines": [{"frequency_cm-1": 92, "symmetry": "A", "relative_intensity": 0, "raman_active": true, "kinetic_energy": "Lu 73%, Zr 17%"}, {"frequency_cm-1": 94, "symmetry": "A", "relative_intensity": 0, "raman_active": true, "kinetic_energy": "Lu 91%"}, {"frequency_cm-1": 103, "symmetry": "A", "relative_intensity": 2, "raman_active": true, "kinetic_energy": "Lu 85%"}, {"frequency_cm-1": 112, "symmetry": "A", "relative_intensity": 7, "raman_active": true, "kinetic_energy": "Lu 70%, Zr 18%"}, {"frequency_cm-1": 118, "symmetry": "A", "relative_intensity": 4, "raman_active": true, "kinetic_energy": "Lu 76%, Zr 16%"}, {"frequency_cm-1": 125, "symmetry": "A", "relative_intensity": 5, "raman_active": true, "kinetic_energy": "Lu 59%, Zr 32%"}, {"frequency_cm-1": 128, "symmetry": "A", "relative_intensity": 2, "raman_active": true, "kinetic_energy": "Lu 64%, Zr 28%"}, {"frequency_cm-1": 149, "symmetry": "A", "relative_intensity": 8, "raman_active": true, "kinetic_energy": "Lu 62%, O 28%"}, {"frequency_cm-1": 151, "symmetry": "A", "relative_intensity": 10, "raman_active": true, "kinetic_energy": "Lu 73%, O 24%"}, {"frequency_cm-1": 156, "symmetry": "A", "relative_intensity": 4, "raman_active": true, "kinetic_energy": "Lu 60%, Zr 21%, O 19%"}, {"frequency_cm-1": 160, "symmetry": "A", "relative_intensity": 1, "raman_active": true, "kinetic_energy": "Lu 65%, Zr 20%"}, {"frequency_cm-1": 174, "symmetry": "A", "relative_intensity": 7, "raman_active": true, "kinetic_energy": "Zr 48%, Lu 29%, O 23%"}, {"frequency_cm-1": 180, "symmetry": "A", "relative_intensity": 22, "raman_active": true, "kinetic_energy": "O 46%, Zr 38%, Lu 16%"}, {"frequency_cm-1": 184, "symmetry": "A", "relative_intensity": 12, "raman_active": true, "kinetic_energy": "Zr 45%, Lu 34%, O 21%"}, {"frequency_cm-1": 193, "symmetry": "A", "relative_intensity": 4, "raman_active": true, "kinetic_energy": "Zr 59%, Lu 28%"}, {"frequency_cm-1": 219, "symmetry": "A", "relative_intensity": 12, "raman_active": true, "kinetic_energy": "Zr 45%, Lu 29%, O 26%"}, {"frequency_cm-1": 220, "symmetry": "A", "relative_intensity": 2, "raman_active": true, "kinetic_energy": "Zr 63%, O 19%, Lu 18%"}, {"frequency_cm-1": 235, "symmetry": "A", "relative_intensity": 15, "raman_active": true, "kinetic_energy": "Zr 58%, O 28%"}, {"frequency_cm-1": 257, "symmetry": "A", "relative_intensity": 95, "raman_active": true, "kinetic_energy": "O 59%, Zr 33%"}, {"frequency_cm-1": 275, "symmetry": "A", "relative_intensity": 9, "raman_active": true, "kinetic_energy": "O 57%, Zr 34%"}, {"frequency_cm-1": 290, "symmetry": "A", "relative_intensity": 25, "raman_active": true, "kinetic_energy": "O 72%, Zr 20%", "motion": "stretches Lu–O"}, {"frequency_cm-1": 291, "symmetry": "A", "relative_intensity": 0, "raman_active": true, "kinetic_energy": "O 75%, Zr 17%", "motion": "stretches Lu–O"}, {"frequency_cm-1": 299, "symmetry": "A", "relative_intensity": 23, "raman_active": true, "kinetic_energy": "Zr 62%, O 34%"}, {"frequency_cm-1": 319, "symmetry": "A", "relative_intensity": 29, "raman_active": true, "kinetic_energy": "O 90%"}, {"frequency_cm-1": 326, "symmetry": "A", "relative_intensity": 19, "raman_active": true, "kinetic_energy": "O 90%"}, {"frequency_cm-1": 332, "symmetry": "A", "relative_intensity": 24, "raman_active": true, "kinetic_energy": "O 88%", "motion": "stretches Lu–O"}, {"frequency_cm-1": 336, "symmetry": "A", "relative_intensity": 28, "raman_active": true, "kinetic_energy": "O 93%"}, {"frequency_cm-1": 351, "symmetry": "A", "relative_intensity": 52, "raman_active": true, "kinetic_energy": "O 90%", "motion": "stretches Lu–O and Zr–O"}, {"frequency_cm-1": 360, "symmetry": "A", "relative_intensity": 16, "raman_active": true, "kinetic_energy": "O 90%", "motion": "stretches Lu–O"}, {"frequency_cm-1": 363, "symmetry": "A", "relative_intensity": 97, "raman_active": true, "kinetic_energy": "O 80%, Zr 17%", "motion": "stretches Lu–O and Zr–O"}, {"frequency_cm-1": 369, "symmetry": "A", "relative_intensity": 100, "raman_active": true, "kinetic_energy": "O 88%", "motion": "stretches Zr–O and Lu–O"}, {"frequency_cm-1": 378, "symmetry": "A", "relative_intensity": 38, "raman_active": true, "kinetic_energy": "O 91%", "motion": "stretches Lu–O"}, {"frequency_cm-1": 385, "symmetry": "A", "relative_intensity": 39, "raman_active": true, "kinetic_energy": "O 89%"}, {"frequency_cm-1": 399, "symmetry": "A", "relative_intensity": 24, "raman_active": true, "kinetic_energy": "O 92%", "motion": "stretches Lu–O"}, {"frequency_cm-1": 408, "symmetry": "A", "relative_intensity": 26, "raman_active": true, "kinetic_energy": "O 95%", "motion": "stretches Lu–O"}, {"frequency_cm-1": 419, "symmetry": "A", "relative_intensity": 13, "raman_active": true, "kinetic_energy": "O 96%", "motion": "stretches Lu–O and Zr–O"}, {"frequency_cm-1": 425, "symmetry": "A", "relative_intensity": 6, "raman_active": true, "kinetic_energy": "O 96%", "motion": "stretches Lu–O"}, {"frequency_cm-1": 426, "symmetry": "A", "relative_intensity": 11, "raman_active": true, "kinetic_energy": "O 96%", "motion": "stretches Lu–O"}, {"frequency_cm-1": 432, "symmetry": "A", "relative_intensity": 7, "raman_active": true, "kinetic_energy": "O 97%", "motion": "stretches Lu–O"}, {"frequency_cm-1": 464, "symmetry": "A", "relative_intensity": 6, "raman_active": true, "kinetic_energy": "O 97%", "motion": "stretches Lu–O and Zr–O"}, {"frequency_cm-1": 485, "symmetry": "A", "relative_intensity": 5, "raman_active": true, "kinetic_energy": "O 95%", "motion": "stretches Zr–O and Lu–O"}, {"frequency_cm-1": 494, "symmetry": "A", "relative_intensity": 0, "raman_active": true, "kinetic_energy": "O 98%", "motion": "stretches Lu–O"}, {"frequency_cm-1": 515, "symmetry": "A", "relative_intensity": 3, "raman_active": true, "kinetic_energy": "O 99%", "motion": "stretches Zr–O and Lu–O"}, {"frequency_cm-1": 525, "symmetry": "A", "relative_intensity": 3, "raman_active": true, "kinetic_energy": "O 99%", "motion": "stretches Lu–O and Zr–O"}, {"frequency_cm-1": 536, "symmetry": "A", "relative_intensity": 3, "raman_active": true, "kinetic_energy": "O 99%", "motion": "stretches Zr–O and Lu–O"}, {"frequency_cm-1": 542, "symmetry": "A", "relative_intensity": 5, "raman_active": true, "kinetic_energy": "O 98%", "motion": "stretches Zr–O and Lu–O"}, {"frequency_cm-1": 559, "symmetry": "A", "relative_intensity": 0, "raman_active": true, "kinetic_energy": "O 100%", "motion": "stretches Zr–O and Lu–O"}, {"frequency_cm-1": 568, "symmetry": "A", "relative_intensity": 0, "raman_active": true, "kinetic_energy": "O 100%", "motion": "stretches Zr–O"}, {"frequency_cm-1": 579, "symmetry": "A", "relative_intensity": 10, "raman_active": true, "kinetic_energy": "O 98%", "motion": "stretches Lu–O"}, {"frequency_cm-1": 601, "symmetry": "A", "relative_intensity": 9, "raman_active": true, "kinetic_energy": "O 98%", "motion": "stretches Lu–O"}, {"frequency_cm-1": 606, "symmetry": "A", "relative_intensity": 8, "raman_active": true, "kinetic_energy": "O 98%", "motion": "stretches Lu–O"}, {"frequency_cm-1": 657, "symmetry": "A", "relative_intensity": 3, "raman_active": true, "kinetic_energy": "O 99%", "motion": "stretches Lu–O and Zr–O"}, {"frequency_cm-1": 675, "symmetry": "A", "relative_intensity": 4, "raman_active": true, "kinetic_energy": "O 99%", "motion": "stretches Zr–O"}, {"frequency_cm-1": 720, "symmetry": "A", "relative_intensity": 1, "raman_active": true, "kinetic_energy": "O 99%", "motion": "stretches Zr–O"}]}, "structure": {"cell": {"a": 6.299, "b": 6.316, "c": 6.323, "alpha": 99.11, "beta": 99.59, "gamma": 99.35}, "sites": [["Lu", "1a", 0, 0, 0], ["Lu", "1a", 0.0888, 0.5499, 0.2497], ["Lu", "1a", 0.5334, 0.2961, 0.1751], ["Lu", "1a", 0.7014, 0.8251, 0.469], ["Zr", "1a", 0.2505, 0.0791, 0.5487], ["Zr", "1a", 0.3924, 0.6916, 0.8607], ["Zr", "1a", 0.7807, 0.3843, 0.7216], ["O", "1a", 0.0733, 0.5954, 0.9026], ["O", "1a", 0.2138, 0.256, 0.2942], ["O", "1a", 0.3155, 0.7618, 0.544], ["O", "1a", 0.3358, 0.0069, 0.9359], ["O", "1a", 0.4482, 0.3698, 0.7642], ["O", "1a", 0.4697, 0.6304, 0.1752], ["O", "1a", 0.5707, 0.1211, 0.4586], ["O", "1a", 0.7136, 0.7542, 0.8036], ["O", "1a", 0.817, 0.5025, 0.442], ["O", "1a", 0.8163, 0.2733, 0.0268], ["O", "1a", 0.9744, 0.125, 0.6782], ["O", "1a", 0.9806, 0.8699, 0.2945]], "relaxed_in": "r²SCAN", "starting_structure": "a guess, made by putting other elements into another crystal's structure, and relaxing or resizing it with learned potentials"}, "ground_state": {"method": "r²SCAN", "program": "dft", "energy_above_hull_meV_per_atom": 0, "magnetic_order": "none"}, "notes_on_the_results": {"notes": ["The second strongest line, at 363 cm⁻¹, is 97% as strong as the strongest, so a small error could make them change places.", "The Born charges, as means over directions and each element's atoms, are 3.74 for Lu, 5.26 for Zr and −2.56 for O. A line's dipole needn't follow from the mean Born charges, since their principal values run from 4.24 to 6.18 for Zr and from −3.86 to −1.65 for O."]}, "run_times": {"this_property": ["r²SCAN DFPT Γ-point phonons, permittivity and Born charges with their ground state (19 atoms, 48 k-points, further k-points of its own for the field's response): 88 s on 16 vCPUs (AMD EPYC)."]}}